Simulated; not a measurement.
{"formula": "ZrNi6Ge6", "space_group": "P6/mmm", "property": "plasma frequency and Fermi velocity", "method": {"name": "r²SCAN", "program": "The DFT code and BoltzTraP2 26.3.1", "known_error": "In our tests on 28 metals, its plasma frequencies missed the measured ones by 13% in the median and were mostly too high, most of all in the magnets Fe and FeSn, at 1.7 and 2.6 times the measured."}, "notes": ["BoltzTraP2 interpolated the bands from 1651 irreducible k-points. The sums over the Fermi surface are at 300 K, without spin–orbit coupling. The plasma frequency is Drude's, unscreened. All electrons are taken to have one mean free path λ, which isn't calculated. Correlations that make electrons heavier are left out."], "values": {"plasma_frequency_eV": 3.7, "rms_fermi_velocity_1e5_m_per_s": 3.13, "resistivity_times_mean_free_path_1e-16_ohm_m2": 13.0, "lowest_plasma_frequency_eV": 3.01, "highest_plasma_frequency_eV": 4.8, "resistivity_times_mean_free_path_along_best_axis_1e-16_ohm_m2": 9.39, "resistivity_times_mean_free_path_along_worst_axis_1e-16_ohm_m2": 16.0}, "structure": {"cell": {"a": 5.076, "c": 7.739}, "sites": [["Zr", "1a", 0, 0, 0], ["Ni", "6i", 0.5, 0, 0.2502], ["Ge", "2c", "1/3", "2/3", 0], ["Ge", "2d", "1/3", "2/3", 0.5], ["Ge", "2e", 0, 0, 0.3407]], "relaxed_in": "r²SCAN", "starting_structure": "a guess, made by putting other elements into another crystal's structure, and relaxing or resizing it with learned potentials"}, "ground_state": {"method": "r²SCAN", "program": "dft", "energy_above_hull_meV_per_atom": 70, "magnetic_order": "none"}, "notes_on_the_results": {"notes": ["The plasma frequency is 3.01 eV in the ab plane and 4.80 along c, with a root mean square of 3.70. On their own k-mesh, these sums have 0.71 states per eV and atom at the Fermi level.", "The resistivity times λ is 16.0 × 10⁻¹⁶ Ω m² in the ab plane and 9.39 along c, with a harmonic mean of 13.0."]}, "run_times": {"this_property": ["r²SCAN single point with band energies (13 atoms, 320 k-points, bands at 48 k-points): 11 s on 4 vCPUs (AMD EPYC).", "r²SCAN single point with band energies, 9 runs (13 atoms, 320 k-points): from 5 s (bands at 105 k-points) to 91 s (bands at 825 k-points) on 16 vCPUs, summing to 4.2 min.", "BoltzTraP2, band interpolation and Boltzmann transport, 5 runs (13 atoms, 8 bands): from 3 s (48 irreducible k-points) to 35 s (1,651 irreducible k-points) on 4 vCPUs (AMD EPYC), summing to 56 s.", "Together these used 71 vCPU-minutes."]}}